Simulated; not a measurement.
{"formula": "Cs2BO2(OH)", "space_group": "Pnma", "property": "orbital make-up of the electronic states", "method": {"name": "r²SCAN, with Löwdin's projections of the states", "program": "our DFT code", "known_error": "In our tests on 61 crystals, our DFT code and VASP agreed within 0.05 eV on a centre and 1 point on a share nine times in ten, but another choice of orbitals often changes a share by 10 to 60% of itself, and typically moves a centre by 0.1 eV, or by 0.3 for an early metal's d and 0.7 for a metal's p."}, "notes": ["Our DFT code projects the states on free atoms' orbitals, made orthogonal by Löwdin's method, and our own script averages over energy, so counts and shares are approximate.", "A shell's centre is the mean energy of the middle 80% of its filled states, over all its element's atoms, and its marks are the means around their 10% and 90% points. Its count includes its share of the bonds, so a formally empty shell has one too.", "What a shell has below the lowest energy that is counted, as in the 2s bands of N, O and F, is left out, so its count can be short.", "Energies are from the valence-band top, and states are counted down to −12 eV, or −17 for Cs 5p. A shell may have gaps between its marks, so its centre is a mean and needn't be a level. Weight in a distant band can pull a mark far out, and the centre too.", "The shares of the highest filled and the lowest empty state are means over any states that are degenerate with them. Those within 0.3 eV can differ, since a flatter band nearby can outweigh that state.", "The empty d shell of Cs isn't projected on, so the other atoms' shares take in part of that weight.", "These states are calculated without spin–orbit coupling, which would split Cs 5p.", "The remaining notes are on the crystal's structure and ground state.", "The gap in r²SCAN is typically 20 to 30% too narrow, by our tests."], "caution": "Some of these results are doubtful; see the notes after them.", "structure": {"cell": {"a": 9.633, "b": 4.716, "c": 11.539}, "sites": [["Cs", "4c", 0.0707, 0.25, 0.1173], ["Cs", "4c", 0.1648, 0.25, 0.441], ["H", "4c", 0.4418, 0.25, 0.769], ["B", "4c", 0.1556, 0.25, 0.7575], ["O", "4c", 0.0295, 0.25, 0.6859], ["O", "4c", 0.1405, 0.25, 0.874], ["O", "4c", 0.2762, 0.25, 0.6972]], "relaxed_in": "r²SCAN", "starting_structure": "a guess, made by putting other elements into another crystal's structure, and relaxing or resizing it with learned potentials"}, "values": {"filled_shells": {"Cs 5p": {"electrons_per_atom": 5.9, "centre_eV": -7.61, "lower_mark_eV": -8.3, "upper_mark_eV": -6.6}, "H 1s": {"electrons_per_atom": 0.4, "centre_eV": -7.08, "lower_mark_eV": -8.4, "upper_mark_eV": -3.1}, "B 2p": {"electrons_per_atom": 1.1, "centre_eV": -4.02, "lower_mark_eV": -7.5, "upper_mark_eV": -2.2}, "O 2p": {"electrons_per_atom": 5.1, "centre_eV": -2.48, "lower_mark_eV": -6.4, "upper_mark_eV": -0.4}}, "shares_within_0.3_eV_of_the_valence_band_top_percent": {"O 2p": 95, "the rest": 4}, "shares_within_0.3_eV_of_the_conduction_band_bottom_percent": {"O 2p": 2, "the rest": 98}, "shares_of_the_highest_filled_state_percent": {"O 2p": 96, "the rest": 3}, "shares_of_the_lowest_empty_state_percent": {"the rest": 99}}, "ground_state": {"method": "r²SCAN", "program": "our DFT code", "energy_above_hull_meV_per_atom": 0, "magnetic_order": "none"}, "notes_on_the_results": {"notes": ["The highest energy at which Cs 5p holds most of the states is −6.76 eV, and the next band begins 2.00 eV above that.", "The rest of the states lies in shells that aren't named, such as most elements' outer s, or in no orbital, as between the atoms. At the conduction-band bottom it is so large that the named shells are a poor description. Most metals' empty p shells aren't projected on, so their neighbours' counts and shares take in part of that weight."]}, "run_times": {"this_property": ["Our DFT code, r²SCAN single point with density of states (28 atoms, 54 k-points, 360-point k-mesh for the density of states): 67 s on 16 vCPUs (Intel Xeon)."]}}